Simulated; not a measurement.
{"material": "Pnnm FeSe₂(101) on F-43m ZnSe(110)", "family": "junctions of semiconductors and insulators", "design": {"substrate": "ZnSe", "film": "FeSe2", "fit": 1}, "method": "One abrupt interface between two stoichiometric slabs in vacuum, at 0 K, with the film strained to the substrate. Indices are on the axes of each space group's standard setting. Each crystal was relaxed beforehand in r²SCAN+rVV10 in VASP. The learned potential PET-MAD ranked its faces and endings, and with D3 chose the arrangement, and but for magnetic metals and some other magnets set the film's thinning and inner displacements and each slab's far face, which DFT holds as they are. r²SCAN+rVV10 in our DFT code (PAW, 480 eV, dipole correction) relaxed up to 6 Å on each side of the interface, and the same atoms of each slab alone, for up to three pairs of endings. The values are those of the pair with the highest work of separation less the cost of its two cuts, which is the potential's less what the bare slabs gain in DFT. Band edges are those of the unstrained bulk crystals in HSE06, plus any spin–orbit shift, lined up by the atoms' potentials in each slab's middle, and followed to the interface along any field there. The spin–orbit shifts of ZnSe and FeSe₂ are from r²SCAN in VASP.", "check_against_measurements": {"summary": "The valence offsets were compared with published measurements on 103 pairs, whatever face was measured, and the conduction offsets on 40, many of them derived from measured gaps. They were 0.91 and 0.93 eV off (root mean square). Half of the valence offsets were within 0.38 eV, but 19 missed by over 1 eV, and the worst by 3.9 eV. Sorted afterwards, those with a face that is said to be made neutral by a partly filled plane, or with a warning of a field, did no better than predicting no change, and those with a gap of over 6 eV were about 1.2 eV off. The work and the dipole are unchecked. About a fifth of the library was added after this comparison: most of its magnets, ordered alloys and semimetals, every crystal of over 24 atoms, and those with Pr, Nd or a noble gas.", "properties": {"valence offset": {"bar": "missed, with a mean error in a change of 0.92 eV, against a bar of 0.35 and 1.76 for predicting no change", "least_change_taken_as_resolved": "0.95 eV"}, "conduction offset": {"bar": "missed, with a mean error in a change of 0.70 eV, against a bar of 0.35 and 1.42 for predicting no change", "least_change_taken_as_resolved": "0.95 eV"}}}, "known_limit": "Our DFT code often warns that a k-mesh, which is shifted off Γ, lacks the crystal's symmetry. For 107 bulk crystals with that warning, the HSE06 gaps were within 0.1 eV of VASP's. Its effect on the slabs is untested.", "warnings": ["Nothing tests how far the two crystals would react in time, or whether this interface could be grown. Other faces, endings or oxygen contents can give very different values."], "caution": "Some of these results are doubtful; see the notes after them.", "substrate": {"formula": "ZnSe", "space_group": "F-43m", "lattice_lengths_A": [5.645, 5.645, 5.645], "face": "(110)", "cells_in_the_ending": 1, "outer_planes_before_relaxing": "ZnSe, ZnSe at 2.0 Å", "on_the_relaxed_bare_face": "each element's outermost atom lies at a depth of 0.0 Å for Se and 0.6 Å for Zn", "hse06_gap_eV": 2.34, "r2scan_rvv10_gap_without_spin_orbit_coupling_eV": 1.87, "spin_orbit_coupling_included": true, "bare_ionisation_energy_eV": 6.18, "bare_electron_affinity_eV": 3.84}, "film": {"formula": "FeSe2", "space_group": "Pnnm", "lattice_lengths_A": [4.77, 5.745, 3.572], "face": "(101)", "cells_in_the_ending": 1, "outer_planes_before_relaxing": "Se₂, Fe₂ at 0.6 Å, Se₂ at 1.2 Å, Se₂ at 2.9 Å", "on_the_relaxed_bare_face": "each element's outermost atom lies at a depth of 0.0 Å for Se and 0.7 Å for Fe", "note": "The lattice lengths are the unstrained crystal's, and the bare levels the strained film's.", "hse06_gap_eV": 1.55, "r2scan_rvv10_gap_without_spin_orbit_coupling_eV": 0.79, "spin_orbit_coupling_included": true, "bare_ionisation_energy_eV": 5.46, "bare_electron_affinity_eV": 3.91}, "fit": "2 cells of FeSe₂(101) on 3 of ZnSe(110), with [010] along [001], in 67.6 Å² and 156 atoms; the film is strained by +0.5% and −1.7% in the plane and +0.4% along its normal", "values": {"valence_offset_eV": 0.43, "conduction_offset_eV": -0.36, "work_of_separation_J_per_m2": 0.51, "shortest_distance_across_A": 2.54, "interface_dipole_eV": -0.28, "alignment": "straddling (type I), with the lower conduction edge in FeSe₂ and the higher valence edge in FeSe₂"}, "standard_errors": {}, "definitions": {"valence_offset_eV": "The film's valence edge less the substrate's.", "conduction_offset_eV": "The film's conduction edge less the substrate's.", "work_of_separation_J_per_m2": "The energy to part the interface into two relaxed slabs, with the film still strained.", "shortest_distance_across_A": "The shortest distance between an atom of the substrate and one of the film.", "interface_dipole_eV": "How far joining raises the film's levels against the substrate's, from where a common vacuum level puts them."}, "search": ["the learned potential PET-MAD, with D3's dispersion, relaxed 32 placings, and has a work of separation of 0.53 J/m² for this one", "ZnSe ends, before relaxing and in one cell of its face, in ZnSe, ZnSe at 2.0 Å", "FeSe₂ ends, before relaxing and in one cell of its face, in Se₂, Fe₂ at 0.6 Å, Se₂ at 1.2 Å, Se₂ at 2.9 Å"], "other_endings": [], "bonding": "shortest distance across 2.54 Å (Se–Zn, the film's atom first); contacts within 1.17 times their covalent radii and 0.7 Å of both atoms' shortest: Se–Zn 3.0 per nm² at 2.54–2.60 Å, Fe–Se 1.5 per nm² at 2.80 Å", "structure": {"cell_A": [[0.0, 5.645, 0.0], [-11.974, 0.0, 0.0], [0.0, 0.0, 56.0]], "symbols": "Zn Se Zn Se Zn Se Zn Se Zn Se Zn Se Zn Se Zn Se Zn Se Zn Se Zn Se Zn Se Zn Se Zn Se Zn Se Zn Se Zn Se Zn Se Zn Se Zn Se Zn Se Zn Se Zn Se Zn Se Zn Se Zn Se Zn Se Zn Se Zn Se Zn Se Se Se Fe Fe Se Se Se Se Fe Fe Se Se Se Se Fe Fe Se Se Se Se Fe Fe Se Se Se Se Fe Fe Se Se Se Se Fe Fe Se Se Se Se Fe Fe Se Se Se Se Fe Fe Se Se Se Se Fe Fe Se Se Se Se Fe Fe Se Se Se Se Fe Fe Se Se Se Se Fe Fe Se Se Se Se Fe Fe Se Se Se Se Fe Fe Se Se Se Se Fe Fe Se Se Se Se Fe Fe Se Se", "substrate_atoms": 60, "positions_from_the_learned_potential_A": [[-5.99, 3.24, 7.88], [-3.99, 4.36, 7.25], [-7.98, 5.63, 9.32], [-5.99, 1.41, 9.42], [-5.99, 2.83, 11.42], [-7.98, 4.25, 11.37], [-7.98, 0.0, 13.39], [-5.99, 1.41, 13.39], [-5.99, 2.82, 15.38], [-7.98, 4.23, 15.38], [-7.98, 0.0, 17.38], [-5.99, 1.41, 17.38], [-5.99, 2.82, 19.37], [-7.98, 4.23, 19.37], [-8.01, 5.62, 21.39], [-6.0, 1.4, 21.34], [-5.98, 2.85, 23.31], [-8.01, 4.16, 23.37], [-7.86, 0.05, 25.22], [-6.01, 1.59, 25.35], [-2.0, 3.24, 7.88], [-0.0, 4.36, 7.25], [-3.99, 5.63, 9.32], [-2.0, 1.41, 9.42], [-1.99, 2.83, 11.42], [-3.99, 4.25, 11.37], [-3.99, 0.0, 13.39], [-2.0, 1.41, 13.39], [-2.0, 2.82, 15.38], [-3.99, 4.23, 15.38], [-3.99, 0.0, 17.38], [-2.0, 1.41, 17.38], [-2.0, 2.82, 19.37], [-3.99, 4.23, 19.37], [-3.99, 0.04, 21.32], [-1.99, 1.42, 21.36], [-2.0, 2.9, 23.31], [-3.99, 4.31, 23.33], [-3.98, 0.43, 24.97], [-1.98, 1.68, 25.39], [-9.98, 3.24, 7.88], [-7.99, 4.36, 7.25], [-11.97, 5.63, 9.32], [-9.98, 1.41, 9.42], [-9.98, 2.83, 11.42], [-11.97, 4.25, 11.37], [0.0, 0.0, 13.39], [-9.98, 1.41, 13.39], [-9.98, 2.82, 15.38], [0.0, 4.23, 15.38], [0.0, 0.0, 17.38], [-9.98, 1.41, 17.38], [-9.98, 2.82, 19.37], [0.0, 4.23, 19.37], [-11.95, 5.64, 21.37], [-9.98, 1.42, 21.39], [-10.0, 2.69, 23.51], [-11.96, 4.2, 23.36], [-0.17, 0.11, 25.18], [-9.99, 1.17, 25.43], [-8.72, 2.12, 48.75], [-5.72, 0.77, 48.75], [-7.86, 0.11, 48.02], [-10.85, 2.78, 48.02], [-7.07, 3.6, 47.63], [-10.06, 4.93, 47.63], [-10.77, 2.11, 45.89], [-7.77, 0.78, 45.89], [-9.92, 0.03, 45.32], [-6.93, 2.85, 45.32], [-9.1, 3.6, 44.71], [-6.1, 4.94, 44.7], [-6.9, 2.12, 43.07], [-9.89, 0.77, 43.07], [-6.08, 0.04, 42.46], [-9.07, 2.86, 42.46], [-5.26, 3.59, 41.84], [-8.25, 4.95, 41.84], [-9.05, 2.12, 40.21], [-6.05, 0.77, 40.2], [-8.23, 0.04, 39.59], [-5.23, 2.86, 39.59], [-7.41, 3.59, 38.98], [-10.4, 4.95, 38.97], [-5.21, 2.12, 37.34], [-8.2, 0.77, 37.33], [-10.38, 0.04, 36.72], [-7.38, 2.86, 36.72], [-9.56, 3.59, 36.11], [-6.57, 4.95, 36.1], [-7.36, 2.12, 34.47], [-10.36, 0.77, 34.46], [-6.54, 0.04, 33.85], [-9.53, 2.86, 33.85], [-5.72, 3.59, 33.24], [-8.72, 4.95, 33.24], [-9.52, 2.12, 31.62], [-6.51, 0.77, 31.61], [-8.68, 0.04, 31.01], [-5.69, 2.86, 30.99], [-7.85, 3.6, 30.44], [-4.86, 4.94, 30.38], [-5.62, 2.13, 28.72], [-8.61, 0.79, 28.76], [-10.78, 0.0, 28.25], [-7.82, 2.91, 28.31], [-9.93, 3.62, 27.6], [-7.01, 4.91, 27.57], [-2.73, 2.12, 48.75], [-11.71, 0.77, 48.75], [-1.87, 0.11, 48.02], [-4.86, 2.78, 48.02], [-1.08, 3.6, 47.63], [-4.07, 4.93, 47.63], [-4.78, 2.11, 45.89], [-1.78, 0.78, 45.89], [-3.93, 0.03, 45.32], [-0.94, 2.85, 45.32], [-3.11, 3.6, 44.71], [-0.12, 4.94, 44.7], [-0.91, 2.12, 43.07], [-3.9, 0.77, 43.07], [-0.09, 0.04, 42.46], [-3.08, 2.86, 42.46], [-11.24, 3.59, 41.84], [-2.27, 4.95, 41.84], [-3.06, 2.12, 40.21], [-0.07, 0.77, 40.2], [-2.24, 0.04, 39.59], [-11.22, 2.86, 39.59], [-1.42, 3.59, 38.98], [-4.42, 4.95, 38.97], [-11.2, 2.12, 37.34], [-2.22, 0.77, 37.33], [-4.39, 0.04, 36.72], [-1.4, 2.86, 36.72], [-3.57, 3.59, 36.11], [-0.58, 4.95, 36.1], [-1.37, 2.12, 34.47], [-4.37, 0.77, 34.46], [-0.56, 0.04, 33.85], [-3.55, 2.86, 33.85], [-11.71, 3.59, 33.24], [-2.73, 4.95, 33.24], [-3.52, 2.12, 31.59], [-0.53, 0.77, 31.59], [-2.7, 0.03, 30.96], [-11.68, 2.86, 30.98], [-1.87, 3.58, 30.35], [-10.84, 4.95, 30.41], [-11.61, 2.13, 28.7], [-2.65, 0.76, 28.68], [-4.84, 5.63, 28.23], [-1.85, 2.87, 28.13], [-4.02, 3.63, 27.5], [-0.93, 4.9, 27.53]], "relaxed_positions_A": [[-5.99, 3.24, 7.88], [-3.99, 4.36, 7.25], [-7.98, 5.63, 9.32], [-5.99, 1.41, 9.42], [-5.99, 2.83, 11.42], [-7.98, 4.25, 11.37], [-7.98, 0.0, 13.39], [-5.99, 1.41, 13.39], [-5.99, 2.82, 15.38], [-7.98, 4.23, 15.38], [-7.98, 0.0, 17.38], [-5.99, 1.41, 17.38], [-5.99, 2.82, 19.37], [-7.98, 4.23, 19.37], [-8.01, 5.62, 21.39], [-5.99, 1.41, 21.35], [-5.93, 2.86, 23.31], [-7.99, 4.13, 23.35], [-7.82, 0.03, 25.18], [-5.98, 1.58, 25.35], [-2.0, 3.24, 7.88], [-0.0, 4.36, 7.25], [-3.99, 5.63, 9.32], [-2.0, 1.41, 9.42], [-1.99, 2.83, 11.42], [-3.99, 4.25, 11.37], [-3.99, 0.0, 13.39], [-2.0, 1.41, 13.39], [-2.0, 2.82, 15.38], [-3.99, 4.23, 15.38], [-3.99, 0.0, 17.38], [-2.0, 1.41, 17.38], [-2.0, 2.82, 19.37], [-3.99, 4.23, 19.37], [-3.98, 0.04, 21.32], [-1.98, 1.42, 21.38], [-1.99, 2.91, 23.32], [-3.97, 4.34, 23.35], [-3.92, 0.42, 25.04], [-1.95, 1.76, 25.45], [-9.98, 3.24, 7.88], [-7.99, 4.36, 7.25], [-11.97, 5.63, 9.32], [-9.98, 1.41, 9.42], [-9.98, 2.83, 11.42], [-11.97, 4.25, 11.37], [0.0, 0.0, 13.39], [-9.98, 1.41, 13.39], [-9.98, 2.82, 15.38], [0.0, 4.23, 15.38], [0.0, 0.0, 17.38], [-9.98, 1.41, 17.38], [-9.98, 2.82, 19.37], [0.0, 4.23, 19.37], [-11.94, 5.65, 21.37], [-9.97, 1.43, 21.4], [-9.99, 2.68, 23.55], [-11.94, 4.21, 23.36], [-0.19, 0.11, 25.19], [-9.98, 1.12, 25.44], [-8.73, 2.12, 48.66], [-5.74, 0.77, 48.66], [-7.87, 0.11, 47.93], [-10.86, 2.78, 47.93], [-7.08, 3.6, 47.54], [-10.08, 4.93, 47.54], [-10.78, 2.11, 45.8], [-7.79, 0.78, 45.8], [-9.94, 0.04, 45.23], [-6.94, 2.86, 45.23], [-9.11, 3.6, 44.62], [-6.12, 4.94, 44.62], [-6.91, 2.13, 42.99], [-9.9, 0.77, 42.98], [-6.09, 0.04, 42.37], [-9.08, 2.86, 42.37], [-5.27, 3.59, 41.76], [-8.27, 4.95, 41.75], [-9.06, 2.13, 40.12], [-6.07, 0.77, 40.11], [-8.24, 0.04, 39.5], [-5.25, 2.86, 39.5], [-7.42, 3.59, 38.89], [-10.42, 4.95, 38.88], [-5.23, 2.13, 37.25], [-8.22, 0.77, 37.24], [-10.39, 0.04, 36.63], [-7.4, 2.86, 36.63], [-9.57, 3.59, 36.02], [-6.58, 4.95, 36.02], [-7.38, 2.13, 34.38], [-10.37, 0.77, 34.38], [-6.56, 0.04, 33.76], [-9.55, 2.86, 33.76], [-5.73, 3.59, 33.15], [-8.73, 4.95, 33.15], [-9.54, 2.12, 31.53], [-6.53, 0.78, 31.52], [-8.71, 0.04, 30.92], [-5.71, 2.87, 30.9], [-7.86, 3.6, 30.34], [-4.87, 4.94, 30.29], [-5.65, 2.14, 28.64], [-8.65, 0.79, 28.68], [-10.8, 0.02, 28.16], [-7.85, 2.9, 28.22], [-9.93, 3.64, 27.51], [-7.01, 4.9, 27.52], [-2.75, 2.12, 48.66], [-11.73, 0.77, 48.66], [-1.88, 0.11, 47.93], [-4.88, 2.78, 47.93], [-1.1, 3.6, 47.54], [-4.09, 4.93, 47.54], [-4.79, 2.11, 45.8], [-1.8, 0.78, 45.8], [-3.95, 0.04, 45.23], [-0.95, 2.86, 45.23], [-3.12, 3.6, 44.62], [-0.13, 4.94, 44.62], [-0.92, 2.13, 42.99], [-3.92, 0.77, 42.98], [-0.11, 0.04, 42.37], [-3.1, 2.86, 42.37], [-11.26, 3.59, 41.76], [-2.28, 4.95, 41.75], [-3.07, 2.13, 40.12], [-0.08, 0.77, 40.11], [-2.26, 0.04, 39.5], [-11.23, 2.86, 39.5], [-1.43, 3.59, 38.89], [-4.43, 4.95, 38.88], [-11.21, 2.13, 37.25], [-2.23, 0.77, 37.24], [-4.41, 0.04, 36.63], [-1.41, 2.86, 36.63], [-3.58, 3.59, 36.02], [-0.59, 4.95, 36.02], [-1.39, 2.13, 34.38], [-4.38, 0.77, 34.38], [-0.57, 0.04, 33.76], [-3.56, 2.86, 33.76], [-11.72, 3.59, 33.15], [-2.75, 4.95, 33.15], [-3.53, 2.12, 31.5], [-0.55, 0.77, 31.5], [-2.72, 0.03, 30.87], [-11.71, 2.86, 30.89], [-1.88, 3.58, 30.25], [-10.86, 4.94, 30.3], [-11.63, 2.14, 28.6], [-2.67, 0.77, 28.6], [-4.86, 5.66, 28.13], [-1.88, 2.85, 28.03], [-4.02, 3.65, 27.39], [-0.92, 4.88, 27.46]], "largest_force_eV_per_A": 0.04}, "notes_on_the_results": {"warnings": ["The comparison with measurements had no search of the whole zone, and took every spin–orbit shift from r²SCAN, so it doesn't test how the edges of FeSe₂ are found here."]}, "run_times": ["structure search with the learned potential PET-MAD and D3 (156 atoms): 275 s on 16 vCPUs (AMD EPYC).", "r²SCAN+rVV10 potentials and edges of a bulk crystal in our DFT code, 2 runs (2 to 6 atoms): 5 to 6 s each on 16 vCPUs (AMD EPYC, Intel Xeon).", "HSE06 band edges of a bulk crystal in our DFT code, 2 runs (2 to 6 atoms): 6 to 12 s each on 16 vCPUs (AMD EPYC).", "r²SCAN+rVV10 relaxation of a slab in our DFT code, 3 runs (60 to 156 atoms): 39 to 2,447 s each on 16 vCPUs (AMD EPYC).", "r²SCAN+rVV10 single point of a slab in our DFT code, 3 runs (60 to 156 atoms): 44 to 326 s each on 16 vCPUs (AMD EPYC).", "HSE06 band edges of ZnSe, at listed points and over the zone, in our DFT code (2 atoms): 10 s on 16 vCPUs (Intel Xeon).", "HSE06 band edges of FeSe₂, at listed points and over the zone, in our DFT code (6 atoms): 11 s on 16 vCPUs (AMD EPYC)."]}